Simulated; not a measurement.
{"formula": "Y2Pt3Si2", "space_group": "Pbam", "property": "electric field gradients and quadrupole couplings", "method": {"name": "r²SCAN", "program": "dft", "known_error": "These runs use's own PAW data, which differ from the ground state's."}, "notes": ["The gradients are for atoms at rest. Vzz is the tensor's principal value of largest size. A site's number counts its element's sites in the structure's order.", "Spin–orbit coupling is left out, which can move the gradients at and beside Pt. In our tests it moved some heavy elements' by next to nothing, and Bi's in Bi₂Se₃ by over half."], "caution": "Some of these results are doubtful; see the notes after them.", "values": {"sites": {"Y": {"Vzz_1e21_V_per_m2": 3.81, "asymmetry": 0.94}, "Pt1": {"Vzz_1e21_V_per_m2": -21.7, "asymmetry": 0.91, "Vzz_axis": "at 57° to its shortest bond (to Si)"}, "Pt2": {"Vzz_1e21_V_per_m2": 15.3, "asymmetry": 0.72, "Vzz_axis": "along c"}, "Si": {"Vzz_1e21_V_per_m2": -2.07, "asymmetry": 0.7}}}, "structure": {"cell": {"a": 6.682, "b": 8.872, "c": 4.173}, "sites": [["Y", "4g", 0.1121, 0.3298, 0], ["Pt", "2a", 0, 0, 0], ["Pt", "4h", 0.1976, 0.5918, 0.5], ["Si", "4h", 0.0732, 0.8585, 0.5]], "relaxed_in": "r²SCAN", "starting_structure": "a guess, made by putting other elements into another crystal's structure, and relaxing or resizing it with learned potentials"}, "ground_state": {"method": "r²SCAN", "program": "dft", "energy_above_hull_meV_per_atom": 0, "magnetic_order": "none"}, "notes_on_the_results": {"notes": ["By Löwdin's projections in the DFT code, Pt1's d orbitals hold 8.92 electrons, and dxy + dx²−y² − (dxz + dyz)/2 − dz² is +0.06, with z along the axis of Vzz; Pt2's d orbitals hold 8.95 electrons, and dxy + dx²−y² − (dxz + dyz)/2 − dz² is −0.14, with z along the axis of Vzz. These counts move charge from anions to cations, so they compare only between sites with like neighbours, and to about 0.03 electron. A positive imbalance makes Vzz more positive, but uneven p orbitals, which aren't counted, often outweigh it.", "The gradient at Pt1 and Pt2 is what is left of large parts that cancel.", "At Y and Si, a coarser mesh of k-points may change the gradient by up to a quarter, or by 0.04 × 10²¹ V/m² where it is small.", "We haven't compared a gradient at Pt1 and Pt2 with measurement, so the known error doesn't cover it.", "Where the asymmetry is near 1, Vzz's sign and axis say little."]}, "run_times": {"this_property": ["r²SCAN single point with electric field gradients (14 atoms, 770 k-points): 3.7 min on 4 vCPUs (Intel Xeon).", "r²SCAN single point with electric field gradients on a coarser k-mesh as a check (14 atoms, 360 k-points): 77 s on 4 vCPUs (Intel Xeon).", "r²SCAN single point (14 atoms, 360 k-points): 14 s on 16 vCPUs (AMD EPYC).", "Together these used 24 vCPU-minutes."]}}